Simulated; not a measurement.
{"formula": "Na5H7S4O18", "space_group": "P-1", "property": "Bader charges", "method": {"name": "r²SCAN, with Bader's analysis of the density", "program": "our DFT code", "known_error": "In our tests on over 100 crystals, our DFT code's and VASP's mean charges of an element differed by 0.01 e in the median, and by about 0.3 e at most, in perchlorates, where our DFT code's match a calculation with all the electrons."}, "notes": ["Sites are numbered by element in the order of the structure's list, and are given only where an element's atoms differ by 0.05 e or more.", "A Bader charge is not an oxidation state: in a salt it's usually smaller, and in an alloy it also counts how the atoms share the space.", "Our own script averages the atoms' charges, and gives any maximum of the density on a bond between two like atoms of a non-metal or metalloid to those atoms.", "The remaining notes are on the crystal's structure and ground state.", "The gap in r²SCAN is typically 20 to 30% too narrow, by our tests."], "values": {"mean_charges_e": {"Na": 0.91, "H": 0.64, "S": 4.06, "O": -1.4}, "charges_of_unlike_sites_e": {"O1": -1.44, "O2": -1.27, "O3": -1.43, "O4": -1.45, "O5": -1.44, "O6": -1.34, "O7": -1.44, "O8": -1.43, "O9": -1.4}, "mean_basin_volumes_Å3": {"Na": 8.7, "H": 1.5, "S": 3.5, "O": 16.6}}, "structure": {"cell": {"a": 5.763, "b": 7.045, "c": 9.62, "alpha": 102.63, "beta": 98.74, "gamma": 99.98}, "sites": [["Na", "1a", 0, 0, 0], ["Na", "2i", 0.137, 0.1787, 0.3944], ["Na", "2i", 0.3591, 0.2537, 0.8063], ["H", "1f", 0.5, 0, 0.5], ["H", "2i", 0.0398, 0.6652, 0.0861], ["H", "2i", 0.1533, 0.3977, 0.0582], ["H", "2i", 0.2838, 0.5654, 0.6211], ["S", "2i", 0.2529, 0.6961, 0.3761], ["S", "2i", 0.404, 0.789, 0.8243], ["O", "2i", 0.0737, 0.8182, 0.4007], ["O", "2i", 0.1039, 0.3043, 0.9635], ["O", "2i", 0.2299, 0.5331, 0.4489], ["O", "2i", 0.2247, 0.9007, 0.7793], ["O", "2i", 0.2502, 0.6188, 0.2213], ["O", "2i", 0.3107, 0.568, 0.7272], ["O", "2i", 0.3612, 0.1359, 0.2059], ["O", "2i", 0.4093, 0.7663, 0.9702], ["O", "2i", 0.4968, 0.1683, 0.5594]], "relaxed_in": "r²SCAN", "starting_structure": "a guess, made by putting other elements into another crystal's structure, and relaxing or resizing it with learned potentials"}, "ground_state": {"method": "r²SCAN", "program": "our DFT code", "energy_above_hull_meV_per_atom": 4, "magnetic_order": "none"}, "run_times": {"this_property": ["Our DFT code, r²SCAN single point with Bader charges (34 atoms, 120 k-points): 26 s on 16 vCPUs (Intel Xeon)."]}}